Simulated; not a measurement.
{"formula": "V6SiP", "space_group": "Pm-3", "property": "Bader charges", "method": {"name": "r²SCAN, with Bader's analysis of the density", "program": "our DFT code", "known_error": "In our tests on over 100 crystals, our DFT code's and VASP's mean charges of an element differed by 0.01 e in the median, and by about 0.3 e at most, in perchlorates, where our DFT code's match a calculation with all the electrons."}, "notes": ["A Bader charge is not an oxidation state: in a salt it's usually smaller, and in an alloy it also counts how the atoms share the space.", "Our own script averages the atoms' charges, and gives any maximum of the density on a bond between two like atoms of a non-metal or metalloid to those atoms.", "Electrons between the atoms, as in an electride, count as an atom's unless the density has a maximum there."], "values": {"mean_charges_e": {"V": 0.52, "Si": -1.48, "P": -1.66}, "mean_basin_volumes_Å3": {"V": 10.9, "Si": 17.2, "P": 17.3}}, "structure": {"cell": {"a": 4.64}, "sites": [["V", "6f", 0.2539, 0, 0.5], ["Si", "1a", 0, 0, 0], ["P", "1b", 0.5, 0.5, 0.5]], "relaxed_in": "r²SCAN", "starting_structure": "a guess, made by putting other elements into a structure that a learned potential had relaxed, and scaling its cell"}, "ground_state": {"method": "r²SCAN", "program": "our DFT code", "energy_above_hull_meV_per_atom": 6, "magnetic_order": "none"}, "run_times": {"this_property": ["Our DFT code, r²SCAN single point with Bader charges (8 atoms, 864 k-points): 15 s on 4 vCPUs (AMD EPYC)."]}}